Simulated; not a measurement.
{"material": "a (001) superlattice of perovskite SrZrO₃ and BaZrO₃, with 1 and 1 planes of cations in turn, stress-free", "wanted": "its energy against competing phases", "series": ["a (hkl) superlattice of perovskite SrZrO₃ and BaZrO₃, with 1 and 1 planes of cations in turn, stress-free: the layers' plane changes"], "method": "Plane-wave PAW DFT in VASP 6.6.1 (a patched build, r10), at 0 K and without spin, in a neutral periodic cell, Sr₄Ba₄Zr₈O₂₄. It has a cutoff of 600 eV, mostly the GW potentials, a correction for Pulay stress, and 8 k-points, moved a quarter of a step off Γ. The learned potential PET-MAD searched for distortions from 34 shaken starts, and PBEsol relaxed its lowest 3 minima and went on from the lowest. Each functional relaxed the atoms and the lattice itself, and went on downhill wherever a vibration at Γ was unstable, alone or with a strain, whose stiffness was taken from the learned potential. So only distortions with this cell's period were tried. Each other phase has its own search and relaxations, in a cell and on a k-mesh of its own. HSE06's energies are for the r²SCAN+rVV10 structures, as PBEsol's on a fine k-mesh plus the hybrid's change from it on a coarse one.", "definitions": "A formula unit is that of the undoped host, SrZrO₃, with its share of any added or missing atoms. Energies have no zero-point or thermal part, and no surfaces. A cell's framework is the bonds of the cations on Zr's sites, up to 1.3 times each one's mean length. The cell counts as its phase while it keeps most of the ideal framework's bonds, gains few others, and keeps roughly its shape, so it may be tilted, distorted, or rebuilt around a dopant. Coordinations are Hoppe's effective ones. Other compounds of these elements, which weren't tried, may lie lower.", "known_errors": ["These energies have no check against measurements for such oxides.", "No superlattice has a check against measurements.", "In four cases, finer k-meshes moved these energies by up to 1.5 meV per formula unit (6% of that difference), and HSE06's by up to 4 meV (1% of that one).", "The learned potential slightly favours polar forms. Of the first 135 cells that were searched again from another seed, two ended lower, by 1 and 4 meV per formula unit. "], "a_formula_unit_could_split_into": {"perovskite SrZrO₃": 0.5, "perovskite BaZrO₃": 0.5}, "its energy over the compounds into which it could split, in meV per formula unit": {"r²SCAN+rVV10": 56.9, "PBEsol": 47.5, "LDA": 52.3, "HSE06": 51.8, "methods_agree_on_the_sign": "yes"}, "each_phase_in_r²SCAN+rVV10": {"perovskite": {"space_group": "P2_1/m", "a_b_c_A": [4.17, 4.133, 4.146], "volume_per_formula_unit_A3": 71.46, "mean_bond_A_and_coordination": {"Sr": [2.773, 9.2], "Ba": [2.888, 10.3], "Zr": [2.097, 6.0]}, "framework's_bonds": {"ideal": 48, "lost": 0, "new": 0}, "largest_shift_from_an_ideal_site_A": 0.42, "HSE06_gap_eV": 4.99}, "perovskite SrZrO₃": {"space_group": "Pnma", "a_b_c_A": [4.103, 4.103, 4.095], "volume_per_formula_unit_A3": 68.93, "mean_bond_A_and_coordination": {"Sr": [2.671, 7.8], "Zr": [2.097, 6.0]}, "framework's_bonds": {"ideal": 24, "lost": 0, "new": 0}, "largest_shift_from_an_ideal_site_A": 0.45, "HSE06_gap_eV": 5.35}, "perovskite BaZrO₃": {"space_group": "I4/mcm", "a_b_c_A": [4.192, 4.197, 4.192], "volume_per_formula_unit_A3": 73.77, "mean_bond_A_and_coordination": {"Ba": [2.96, 11.9], "Zr": [2.098, 6.0]}, "framework's_bonds": {"ideal": 24, "lost": 0, "new": 0}, "largest_shift_from_an_ideal_site_A": 0.1, "HSE06_gap_eV": 4.75}}, "run_times": ["a search with the learned potential PET-MAD, 3 runs (20 to 40 atoms): 70 to 195 s each on 16 vCPUs (AMD EPYC, Intel Xeon).", "PBEsol relaxation in VASP, 5 runs (40 atoms): 447 to 641 s each on 32 vCPUs (AMD EPYC, Intel Xeon).", "PBEsol forces on displaced atoms in VASP, 8 runs (40 atoms): 1,045 to 2,189 s each on 32 vCPUs (AMD EPYC, Intel Xeon).", "r²SCAN+rVV10 relaxation in VASP, 4 runs (40 atoms): 1,503 to 4,702 s each on 32 vCPUs (AMD EPYC, Intel Xeon).", "PBEsol permittivity and Born charges by perturbation theory in VASP, 2 runs (40 atoms): 1,565 to 2,317 s each on 32 vCPUs (AMD EPYC, Intel Xeon).", "r²SCAN+rVV10 forces on displaced atoms in VASP, 5 runs (40 atoms): 923 to 1,943 s each on 32 vCPUs (AMD EPYC, Intel Xeon).", "r²SCAN+rVV10 relaxation under constant forces in VASP (40 atoms): 2,027 s on 32 vCPUs (Intel Xeon).", "r²SCAN+rVV10 levels on a fine mesh in VASP (40 atoms): 1,099 s on 32 vCPUs (AMD EPYC).", "PBEsol relaxation under constant forces in VASP (40 atoms): 407 s on 32 vCPUs (AMD EPYC).", "PBEsol levels on a fine mesh in VASP, 2 runs (40 atoms): 516 to 637 s each on 32 vCPUs (Intel Xeon).", "LDA relaxation in VASP (40 atoms): 506 s on 32 vCPUs (AMD EPYC).", "LDA forces on displaced atoms in VASP, 2 runs (40 atoms): 391 to 1,397 s each on 32 vCPUs (AMD EPYC).", "LDA permittivity and Born charges by perturbation theory in VASP (40 atoms): 2,722 s on 32 vCPUs (Intel Xeon).", "LDA relaxation under constant forces in VASP (40 atoms): 384 s on 32 vCPUs (AMD EPYC).", "LDA levels on a fine mesh in VASP (40 atoms): 900 s on 32 vCPUs (AMD EPYC).", "HSE06 single point in VASP, 3 runs (20 to 40 atoms): 317 to 839 s each on 32 vCPUs (AMD EPYC).", "dielectric-dependent hybrid single point in VASP (40 atoms): 730 s on 32 vCPUs (AMD EPYC).", "PBEsol relaxation in VASP, 6 runs (20 atoms): 110 to 1,376 s each on 16 vCPUs (AMD EPYC, Intel Xeon).", "PBEsol forces on displaced atoms in VASP, 3 runs (20 atoms): 511 to 1,087 s each on 16 vCPUs (AMD EPYC, Intel Xeon).", "r²SCAN+rVV10 relaxation in VASP, 3 runs (20 atoms): 866 to 1,271 s each on 16 vCPUs (AMD EPYC, Intel Xeon).", "PBEsol permittivity and Born charges by perturbation theory in VASP, 2 runs (20 atoms): 721 to 784 s each on 16 vCPUs (AMD EPYC).", "r²SCAN+rVV10 forces on displaced atoms in VASP, 4 runs (20 atoms): 717 to 1,099 s each on 16 vCPUs (AMD EPYC, Intel Xeon).", "LDA relaxation in VASP, 2 runs (20 atoms): 265 to 296 s each on 16 vCPUs (AMD EPYC).", "LDA forces on displaced atoms in VASP, 3 runs (20 atoms): 176 to 689 s each on 16 vCPUs (AMD EPYC).", "PBEsol levels on a fine mesh in VASP, 2 runs (20 atoms): 147 to 223 s each on 16 vCPUs (AMD EPYC, Intel Xeon)."]}